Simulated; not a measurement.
{"film": "amorphous Ga–Zn oxide (Ga:Zn = 1:2)", "defect": "an oxygen vacancy", "series": "Oxygen vacancies in amorphous Ga–Zn oxide (Ga:Zn = 1:2), from site to site", "method": "Plane-wave PAW DFT in our DFT code, at the one k-point (¼, ¼, ¼) and at the film's own fixed lattice. r²SCAN found the structures, with the middle of a smooth cutoff at 330 eV in the searches and then at 540 eV. HSE06, DD-PBE0 and HISS are single points at those structures, at 510 eV. DD-PBE0 has 1/ε∞ = 0.302 of exact exchange, by the film's calculated ε∞, and HISS is a double range-separated hybrid. An even number of electrons was relaxed without spin, and then tested for a lower magnetic state in r²SCAN, but in the hybrids only at saddles with a narrow gap. \"HSE06, relaxed\" is no single point, but has each structure converged again in HSE06. At each charge DFT relaxed starting structures about the site, and for a full shell that stayed there a learned potential proposed more. The lowest form at the site was taken, which needn't be the lowest in the cell. Where hops were searched, it then settled, step by step, into any lower minimum that it reaches with its electrons kept, either over less than 0.2 eV or, if that minimum is no hop away, by a way no higher than its lowest hop. Values are for the settled form unless they say otherwise. A vacancy lies at that O site of the perfect film which is left over when all O are matched to those by the least movement, so it can move while trapped electrons stay on some of the same metals. An ionised one often settles at another site, and its main level then includes that move. Annealing, which wasn't done, would let an ionised one find lower sites and the glass close up further about it, and so raise its levels. A hop moves an O or H by over 1.5 Å to another site, or changes what an H is bonded to. It keeps any trapped electrons at every minimum and saddle on its way, and in r²SCAN has a barrier back of at least 0.15 eV. Its barrier is r²SCAN's highest saddle over the start, with no zero-point energy or correction for images. Where it has several, those within 0.1 eV of that one were tested too, and some lower ones, as where its prefactor is large. Its rate adds the waiting time over any of them that lengthens the wait by a quarter or more in some method. An untested one may still be the slowest. A rate is along that one way, and counts no time in any minimum but the start. A hop's end may fall further. A single hop may be undone, so these aren't the activation energies of diffusion. Climbing-image nudged elastic bands (NEBs) ran towards the likeliest neighbouring minima. A saddle was sought at each hump, and any that converged was relaxed down both sides, until saddles, or NEBs with no hump, joined the two ends, or a few rounds had run. The lowest hops found are given, with each sort of end in turn. Rates are from harmonic transition-state theory with quantum modes and no thermal expansion, times Skodje and Truhlar's tunnelling factor for a parabolic barrier. A prefactor is one saddle's rate divided by exp(−barrier/kT), so it includes the zero-point energy, which the barrier leaves out. Every method's rate has r²SCAN's prefactor, in which any other mode within 15 cm⁻¹ of zero counts as 15. The modes are the whole cell's, at the lower cutoff. Structures and charges are r²SCAN's. In, Ga and Zn count as bonded to O within 2.65, 2.35 and 2.5 Å, and to H within 2.45, 2.2 and 2.25. A bond to O is broken or made if it passes that by 0.15 Å on both sides. Coordinates are in Å from the O, the vacant site, the H or the middle of two H.", "film's_making": "The film is modelled by 7 cubic, periodic and stoichiometric cells of 156 atoms, with no surface and no hydrogen of their own. A learned potential cooled each from a melt, at 30 K/ps from 1,900 to 700 K, at no pressure. Most compositions were cooled more slowly, but those like this one then tend to crystallise. 1 more of this film's cells was dropped for beginning to crystallise. r²SCAN relaxed the cells to zero pressure, though a cube keeps a shear stress of about 1 GPa, and aged them: it put a vacancy (neutral, and +2) or a proton at each O, or a hydride beside each metal atom, relaxed, undid that and relaxed again, and kept any form that was over 0.04 eV lower with no O–O or metal–metal bond. A wider search can still find lower ones. A sputtered or ALD film isn't made so, and its structure may differ.", "known_errors": "At 34 sites r²SCAN's search was repeated with twice the effort and another seed. Of their 50 lowest barriers, 37 stayed within 0.05 eV. The rest moved by a median of 24%, and three several-fold, mostly as the defect began in another form. At the full cutoff and with opposite finite differences, 12 hops' r²SCAN prefactors moved by 0.08 of a decade (root mean square; 20%), but the harmonic approximation itself wasn't tested. Converged again in cells eight times as large, in r²SCAN at the lower cutoff, 61 barriers moved by 0.10 eV (root mean square; 12% of their mean), and most where the defect rearranges the film widely. Nine more had saddles whose filled level lay over r²SCAN's conduction edge or within 0.3 eV of it, and at least four of those ionised. Even with their electrons kept at the defect, the nine fell by 25% on average (17% in HSE06 at those structures), and two by over 75%. At the same structures, 31 r²SCAN barriers differed in VASP by 0.05 eV (root mean square; 6%). Against the RPA at the same structures, 36 barriers of defects with H were on average 12% lower in r²SCAN, and 7 to 8% in HSE06 and DD-PBE0, while HISS's scattered by 12%. For 24 of bare vacancies, the root mean square difference was 5% in HSE06 and DD-PBE0, 10% in r²SCAN and 14% in HISS. ", "lab_check": "We found no measured barrier or rate that is known to be this defect's, so these values are unchecked. Models of films' anneals and transistors' drift that were built on like calculations have missed their tests against measurements.", "cell": {"atoms": "Ga24 Zn48 O84", "side_Å": 12.56, "film's_density_g/cm³": 5.14}, "site": "cell 1, site 117 (Ga2Zn), an O that was chosen at random, apart from its cell's others", "charges": [{"charge": "+2", "start": {"vacant_O_site_in_the_perfect_film,_which_isn't_the_chosen_one": {"its_metals_(and_how_many_O_each_has)": "Ga at 1.86 Å (4 O), Zn at 1.95 Å (4 O), Ga at 2.12 Å (5 O), Zn at 2.15 Å (4 O)", "Bader_charge_e": -1.32, "electron's_potential_energy_over_the_mean_at_O_eV": 0.09}}, "search": "26 relaxations at neighbouring places, 79 NEBs and 88 saddles", "hops": [{"hop": "the vacancy moves", "saddles_on_the_way": 4, "film's_change": {"furthest_move": "O by 2.71 Å", "move_over_0.5_Å": "5 O, 4 Zn and 2 Ga", "bonds_broken": "1 Ga–O and 7 Zn–O", "bonds_made": "1 Ga–O and 7 Zn–O"}, "saddle": {"its_unstable_mode_moves_most": "O", "moving_O's_metals": "Ga at 1.81 Å (4 O), Zn at 1.86 Å (4 O)", "atoms_within_3.5_Å_of_the_moving_O_xyz": "O 0.00 0.00 0.00; Ga 1.34 -0.39 -1.15; Zn -1.81 0.28 -0.37; Zn -0.39 1.76 1.76; Zn -0.59 -2.43 -0.79; O -1.93 1.97 0.59; O 1.18 -2.20 -1.40; O 1.85 1.61 1.64; Ga 1.46 0.10 2.59; O 2.92 0.28 -0.59; O -2.33 -1.64 -1.00; O 1.03 0.31 -2.86; O -0.28 0.26 3.05; O 1.81 -1.66 2.15; Zn 0.48 2.17 -2.52", "imaginary_wavenumber_cm⁻¹": 94}, "end": {"metals_about_the_emptied_site": "GaZn3"}, "end_over_the_start_eV": {"r²SCAN": 0.56, "HSE06": 0.55, "DD-PBE0": 0.55, "HISS": 0.59, "HSE06, relaxed": 0.52}, "barrier_eV": {"r²SCAN": 0.85, "HSE06": 0.84, "DD-PBE0": 0.84, "HISS": 0.93, "HSE06, relaxed": 0.85}, "barrier's_range_across_methods": {"eV": 0.09, "percent_of_their_mean": 10}, "repeats": [{"method": "Exact exchange with RPA correlation in our DFT code, on r²SCAN's orbitals, with a screening cutoff of 200 eV and at the same k-point and structures. The program warns of so coarse a mesh, but in one InGaZnO₄ cell a 2×2×2 one moved a level and two barriers by under 0.01 eV (about 1% of a barrier).", "barrier_eV": 0.8}], "zero-point_change_eV": -0.01, "rates": {"100 °C": {"prefactor_THz": 1.7, "log10_of_the_rate_per_second": {"r²SCAN": 0.7, "HSE06": 0.9, "DD-PBE0": 0.9, "HISS": -0.3, "HSE06, relaxed": 0.8}, "range_in_decades": 1.2}, "250 °C": {"prefactor_THz": 1.6, "log10_of_the_rate_per_second": {"r²SCAN": 4.0, "HSE06": 4.1, "DD-PBE0": 4.1, "HISS": 3.3, "HSE06, relaxed": 4.1}, "range_in_decades": 0.9}, "400 °C": {"prefactor_THz": 1.6, "log10_of_the_rate_per_second": {"r²SCAN": 5.8, "HSE06": 5.9, "DD-PBE0": 5.9, "HISS": 5.2, "HSE06, relaxed": 5.9}, "range_in_decades": 0.7}}}, {"hop": "the vacancy moves", "saddles_on_the_way": 2, "film's_change": {"furthest_move": "O by 1.56 Å", "move_over_0.5_Å": "2 O and 1 Ga", "bonds_broken": "1 Ga–O and 2 Zn–O", "bonds_made": "1 Ga–O and 1 Zn–O"}, "saddle": {"its_unstable_mode_moves_most": "O", "moving_O's_metals": "Ga at 1.84 Å (4 O), Zn at 1.85 Å (3 O), Zn at 2.30 Å (4 O)", "atoms_within_3.5_Å_of_the_moving_O_xyz": "O 0.00 0.00 0.00; Ga 1.50 -1.03 -0.27; Zn 0.50 1.76 0.23; Zn -2.14 -0.68 -0.51; Ga -0.80 -0.08 2.61; O -1.33 -2.41 -0.11; O 1.38 -2.06 1.28; O -1.32 2.54 -0.05; Zn -0.52 -0.02 -3.00; O -2.11 0.40 -2.17; Ga -0.37 -2.73 1.38; O 3.17 -0.20 -0.32; O 1.79 -2.33 -1.58; O -2.30 0.85 2.36; O 0.69 0.59 3.31", "imaginary_wavenumber_cm⁻¹": 123}, "end": {"metals_about_the_emptied_site": "GaZn3"}, "end_over_the_start_eV": {"r²SCAN": 0.9, "HSE06": 1.04, "DD-PBE0": 1.1, "HISS": 1.21, "HSE06, relaxed": 1.04}, "barrier_eV": {"r²SCAN": 1.17, "HSE06": 1.31, "DD-PBE0": 1.38, "HISS": 1.49, "HSE06, relaxed": 1.31}, "barrier's_range_across_methods": {"eV": 0.32, "percent_of_their_mean": 24}, "zero-point_change_eV": -0.07, "rates": {"100 °C": {"prefactor_THz": 140.0, "log10_of_the_rate_per_second": {"r²SCAN": -1.6, "HSE06": -3.5, "DD-PBE0": -4.4, "HISS": -5.9, "HSE06, relaxed": -3.6}, "range_in_decades": 4.3}, "250 °C": {"prefactor_THz": 110.0, "log10_of_the_rate_per_second": {"r²SCAN": 2.8, "HSE06": 1.5, "DD-PBE0": 0.8, "HISS": -0.3, "HSE06, relaxed": 1.4}, "range_in_decades": 3.1}, "400 °C": {"prefactor_THz": 100.0, "log10_of_the_rate_per_second": {"r²SCAN": 5.3, "HSE06": 4.2, "DD-PBE0": 3.7, "HISS": 2.9, "HSE06, relaxed": 4.2}, "range_in_decades": 2.4}}}, {"hop": "the vacancy moves", "saddles_on_the_way": 6, "at_the_highest": "a rearrangement on the way", "film's_change": {"furthest_move": "O by 1.82 Å", "move_over_0.5_Å": "6 O, 2 Ga and 5 Zn", "bonds_broken": "1 Ga–O and 4 Zn–O", "bonds_made": "1 Ga–O and 8 Zn–O"}, "saddle": {"its_unstable_mode_moves_most": "O", "moving_O's_metals": "Ga at 1.83 Å (4 O), Zn at 1.95 Å (5 O), Zn at 2.29 Å (5 O), Zn at 2.33 Å (5 O)", "atoms_within_3.5_Å_of_the_moving_O_xyz": "O 0.00 0.00 0.00; Ga -1.21 -0.13 1.37; Zn 1.89 -0.35 -0.36; Zn -1.12 -1.86 -0.73; Zn 0.75 1.97 -1.00; O -2.53 -1.02 0.56; O 1.61 0.58 -2.21; O -0.87 2.88 -0.28; O 2.70 0.72 1.31; O 0.27 -2.44 -1.99; O -0.84 -1.13 2.88; O -1.85 1.32 2.39; O 2.66 -2.13 -0.29", "imaginary_wavenumber_cm⁻¹": 95}, "end": {"metals_about_the_emptied_site": "GaZn2"}, "end_over_the_start_eV": {"r²SCAN": 1.16, "HSE06": 1.23, "DD-PBE0": 1.3, "HISS": 1.52, "HSE06, relaxed": 1.23}, "barrier_eV": {"r²SCAN": 1.53, "HSE06": 1.64, "DD-PBE0": 1.72, "HISS": 1.97, "HSE06, relaxed": 1.65}, "barrier's_range_across_methods": {"eV": 0.43, "percent_of_their_mean": 25}, "zero-point_change_eV": -0.1, "other_saddles_that_slow_it": [{"over_r²SCAN's_highest_eV": {"r²SCAN": -0.12, "HSE06": -0.12, "DD-PBE0": -0.11, "HISS": -0.1}, "imaginary_wavenumber_cm⁻¹": 66, "zero-point_change_eV": -0.1, "prefactor_THz": {"100 °C": 120.0, "250 °C": 82.0, "400 °C": 68.0}}], "rates": {"100 °C": {"prefactor_THz": 280.0, "log10_of_the_rate_per_second": {"r²SCAN": -6.3, "HSE06": -7.8, "DD-PBE0": -8.8, "HISS": -12.2, "HSE06, relaxed": -7.8}, "range_in_decades": 5.9}, "250 °C": {"prefactor_THz": 190.0, "log10_of_the_rate_per_second": {"r²SCAN": -0.6, "HSE06": -1.6, "DD-PBE0": -2.4, "HISS": -4.8, "HSE06, relaxed": -1.7}, "range_in_decades": 4.2}, "400 °C": {"prefactor_THz": 160.0, "log10_of_the_rate_per_second": {"r²SCAN": 2.6, "HSE06": 1.8, "DD-PBE0": 1.2, "HISS": -0.7, "HSE06, relaxed": 1.7}, "range_in_decades": 3.3}}, "notes": ["Its rates count the other saddle given too, while the barrier and the prefactor beside them are those of r²SCAN's highest alone. A height over it is from single points at both saddles, as the search left them, with spin tested only at a narrow gap. Relaxed HSE06 takes HSE06's."]}]}, {"charge": "0", "start": {"vacant_O_site_in_the_perfect_film": {"its_metals_(and_how_many_O_each_has)": "Ga at 1.85 Å (4 O), Ga at 1.87 Å (5 O), Zn at 2.00 Å (4 O)", "Bader_charge_e": -1.32, "electron's_potential_energy_over_the_mean_at_O_eV": 0.26}, "trapped_electrons": {"of_the_highest_filled_level": "Zn with 2 O has 21% (and gains 0.48 e), Ga with 3 O has 21% (and gains 0.69 e)", "closest_of_those_metals": "Zn–Ga at 2.34 Å, against 2.65 in the perfect film"}}, "search": "12 relaxations at neighbouring places, 16 NEBs and 23 saddles", "ionising": "It can give electrons to the conduction band. In r²SCAN the lowest such way found has its top 0.88 eV over the start. That is only an upper bound, and has no rate, since the band lies well over its true edge at this k-point. That way is lower than any hop that was found at this charge, so in r²SCAN it would probably ionise first.", "hops": [{"hop": "the vacancy moves", "saddles_on_the_way": 3, "film's_change": {"furthest_move": "O by 1.86 Å", "move_over_0.5_Å": "5 O, 2 Zn and 1 Ga", "bonds_broken": "3 Ga–O and 3 Zn–O", "bonds_made": "2 Ga–O and 3 Zn–O"}, "saddle": {"its_unstable_mode_moves_most": "O", "moving_O's_metals": "Ga at 1.95 Å (4 O), Ga at 1.95 Å (4 O), Ga at 2.30 Å (4 O), Ga at 2.30 Å (4 O)", "atoms_within_3.5_Å_of_the_moving_O_xyz": "O 0.00 0.00 0.00; Ga -0.68 -0.67 -1.70; Ga 0.46 1.89 -0.11; Ga -1.68 -0.79 1.35; Ga 2.23 -0.44 -0.31; O 2.31 1.45 0.01; O -0.57 -2.09 1.95; O -2.27 0.21 -1.93; O -0.05 2.57 -1.74; O 0.56 -0.49 -3.03; Zn 1.26 -1.48 2.44; O -1.11 -2.47 -1.63; O 2.75 -1.28 1.23; O 0.28 3.33 1.03", "imaginary_wavenumber_cm⁻¹": 254}, "end": {"trapped_electrons": {"of_the_highest_filled_level": "Ga with 3 O has 14% (and gains 0.67 e), Ga with 3 O has 10% (and gains 0.54 e)", "closest_of_those_metals": "Ga–Ga at 2.67 Å, against 3.51 in the perfect film"}, "metals_about_the_emptied_site": "Ga3"}, "end_over_the_start_eV": {"r²SCAN": 0.29, "HSE06": 0.34, "DD-PBE0": 0.39, "HISS": 0.44}, "barrier_eV": {"r²SCAN": 1.19, "HSE06": 1.52, "DD-PBE0": 1.81, "HISS": 2.15, "HSE06, relaxed": 1.52}, "barrier's_range_across_methods": {"eV": 0.96, "percent_of_their_mean": 59}, "zero-point_change_eV": -0.13, "other_saddles_that_slow_it": [{"over_r²SCAN's_highest_eV": {"r²SCAN": -0.35, "HSE06": -0.65, "DD-PBE0": -0.92, "HISS": -1.25}, "imaginary_wavenumber_cm⁻¹": 110, "zero-point_change_eV": -0.01, "prefactor_THz": {"100 °C": 69.0, "250 °C": 74.0, "400 °C": 76.0}}], "rates": {"100 °C": {"prefactor_THz": 20000.0, "log10_of_the_rate_per_second": {"DD-PBE0": -8.1}}, "250 °C": {"prefactor_THz": 12000.0, "log10_of_the_rate_per_second": {"DD-PBE0": -1.3}}, "400 °C": {"prefactor_THz": 10000.0, "log10_of_the_rate_per_second": {"DD-PBE0": 2.5}}}, "notes": ["At the saddle, in r²SCAN, HSE06, HISS and relaxed HSE06, the highest filled level lies over the conduction edge or within 0.3 eV of it, so in a larger cell the band may take its electrons.", "At the saddle, the program warns of gap_may_close in HSE06, DD-PBE0, HISS and relaxed HSE06.", "At the end, relaxing in HSE06 led to another structure, with a move of 0.7 Å, so that has no value.", "Its prefactor is unusually large, as the modes are much softer at the saddle. The harmonic rate may be too high.", "Its rates count the other saddle given too, while the barrier and the prefactor beside them are those of r²SCAN's highest alone. A height over it is from single points at both saddles, as the search left them, with spin tested only at a narrow gap."]}]}], "note_on_the_runs": "A run of rough relaxations has up to four, with the time of all and the steps of the longest.", "run_times": ["rough r²SCAN relaxations of a search, in our DFT code, 13 runs (155 atoms): 166 to 979 s each on 4 vCPUs (AMD EPYC, Intel Xeon).", "rough r²SCAN bands, with their saddles and descents, in our DFT code, 65 runs (155 atoms): 159 to 7,207 s each on 4 vCPUs (AMD EPYC, Intel Xeon).", "rough r²SCAN bands, with their saddles and descents, in our DFT code, 30 runs (155 atoms): 92 to 1,971 s each on 8 vCPUs (AMD EPYC, Intel Xeon).", "r²SCAN saddle search and single point, in our DFT code, 5 runs (155 atoms): 186 to 505 s each on 8 vCPUs (AMD EPYC, AMD EPYC 9755, Intel Xeon).", "single points in HSE06, DD-PBE0, HISS, with the search for lower states, in our DFT code, 6 runs (155 atoms): 37 to 91 s each on one H100.", "HSE06 saddle search and single point, in our DFT code, 4 runs (155 atoms): 21 to 26 s each on one H100.", "r²SCAN relaxation and single point, in our DFT code, 4 runs (155 atoms): 156 to 371 s each on 8 vCPUs (AMD EPYC, AMD EPYC 9755, Intel Xeon).", "single points in HSE06, DD-PBE0, HISS, with the search for lower states, in our DFT code, 2 runs (155 atoms): 829 to 1,629 s each on 16 vCPUs (AMD EPYC, Intel Xeon).", "HSE06 relaxation and single point, in our DFT code, 2 runs (155 atoms): 505 to 991 s each on 16 vCPUs (AMD EPYC, Intel Xeon).", "the whole cell's rough r²SCAN force constants, by finite differences, in our DFT code, 10 runs (155 atoms): 136 to 212 s each on one H100.", "HSE06 relaxation and single point, in our DFT code, 2 runs (155 atoms): 21 to 31 s each on one H100.", "single point with r²SCAN, then the RPA, in our DFT code, 3 runs (155 atoms): 76 to 84 s each on one H100.", "single points in r²SCAN, HSE06, DD-PBE0, HISS, with the search for lower states, in our DFT code, 8 runs (155 atoms): 36 to 119 s each on one H100."]}